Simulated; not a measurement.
{"formula": "Y3NiZn3", "space_group": "Imm2", "property": "magnetic ground state among collinear orders", "method": {"name": "r²SCAN", "program": "dft", "known_error": "On metals with no moment on V to Ni or in an f shell in our tests, it told rightly whether a magnet has a net moment or is an antiferromagnet in 4 of 7, gave moments to 7 of 18 that have no magnetic order, and made weak magnets' moments several times too large. Its competing phases and elements may have used any of our builds. Put on one zero, their energies agreed within 0.13 meV per atom in nine of ten, but about one magnetic run in fifty ended in another state."}, "notes": ["The moments are spins alone, and a site's is that within a sphere whose radius is about 0.4 of its atom's shortest bond.", "A label such as Y1 counts that element's sites, in the structure's order.", "The polarisation is averaged over about 0.1 eV."], "caution": "Some of these results are doubtful; see the notes after them.", "structure": {"cell": {"a": 3.763, "b": 4.33, "c": 18.34}, "sites": [["Y", "2a", 0, 0, 0], ["Y", "2a", 0, 0, 0.3703], ["Y", "2b", 0, 0.5, 0.1738], ["Ni", "2b", 0, 0.5, 0.6112], ["Zn", "2a", 0, 0, 0.544], ["Zn", "2a", 0, 0, 0.8188], ["Zn", "2b", 0, 0.5, 0.7421]], "relaxed_in": "r²SCAN", "starting_structure": "a guess, made by putting other elements into a known structure and scaling its cell"}, "values": {"magnetic_order": "ferromagnetic", "kind_of_order_is_decided_in_this_method": false, "net_moment_μB_per_formula_unit": 0.47, "magnetisation_T": 0.036, "site_moments_μB": {"Y1": 0.07, "Y2": 0.1}, "spin_polarisation_at_fermi_level_percent": 3, "list_of_orders": [{"order": "parallel spins", "energy_meV_per_magnetic_atom": 0}, {"order": "no moments", "energy_meV_per_magnetic_atom": 5.4}]}, "ground_state": {"method": "r²SCAN", "program": "dft", "energy_above_hull_meV_per_atom": 36}, "notes_on_the_results": {"notes": ["By their coarse meshes of k-points, the list's energies can be several meV off.", "The magnetic order is undecided, since a rougher run with opposed spins, which are slight within the atomic spheres, ended near or below parallel spins and wasn't followed up. The values are for the lowest of the other states. DFT often gives a metal weak moments that the real one lacks, so this one's may not be real.", "No state is clearly lower than this one, of those found from seven collinear starts. The list's distances and energies, per magnetic atom, are from rougher runs with fewer k-points, on the structure relaxed from parallel spins. With the two compared states relaxed and with the full k-points, the best other state lies 4.5 meV per magnetic atom higher. One rougher run, whose opposed spins are slight within the atomic spheres, ended 1.8 meV per magnetic atom below parallel spins, and isn't counted among the other states. So parallel spins may lead by less or not at all. The atoms that count as magnetic here are 2/3 of the Y."]}}